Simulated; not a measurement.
{"series": "Ordered monolayers: R = octyl; bare Cu(110); 5.58 molecules per nm²", "what_changes": "the head", "about": "These values are gathered from the members' own records, and the series may have further members that aren't given here. A pair of members is compared in the methods that have both. The methods disagree on it if two put it in opposite orders, each by more than any stated margin, and it's otherwise too close to tell if one is within that margin. Signs are counted likewise. A percentage is null where the mean size is within the margin. Agreement between methods doesn't show that they're right.", "quantities": [{"quantity": "the energy of the equation, per molecule, in eV", "methods_and_checks": ["Plane-wave PAW DFT in VASP 6.6.1, at 0 K with no vibrations. rev-vdW-DF2 relaxed the structures, and r²SCAN+rVV10, optB88-vdW and BEEF-vdW are single points on those. This slab is thin: in single points with six more planes, two layers bound about 0.05 eV (2 to 5%) more weakly, and their changes of work function were up to 0.1 eV more negative, which is a third of the smaller. These calculations missed our marks against measured monolayers, as their changes of work function are off by 69 to 87%, mostly too negative, and their energies are unchecked. A second, harder search of 55 random layers found a packing over 0.1 eV lower for 3 of them, by up to 0.3 eV (16%). It moved their changes of work function, which depend strongly on the packing, by about 0.14 eV (12%) on average, and by up to 1.6 eV."], "members": [{"member": "R–COOH → RCOO* + ½ H₂", "rev-vdW-DF2": -1.7, "r²SCAN+rVV10": -2.0, "optB88-vdW": -2.09, "BEEF-vdW": -1.19}, {"member": "R–NH₂ → RNH₂*", "rev-vdW-DF2": -1.3, "r²SCAN+rVV10": -1.45, "optB88-vdW": -1.59, "BEEF-vdW": -0.9}, {"member": "R–SH → RS* + ½ H₂", "rev-vdW-DF2": -2.08, "r²SCAN+rVV10": -2.33, "optB88-vdW": -2.37, "BEEF-vdW": -1.54}], "agreement": {"margin": 0.1, "all methods": {"on_each_member's_sign": {"agree": 3, "disagree": 0}, "on_each_pair's_order": {"agree": 3, "disagree": 0}}, "r²SCAN+rVV10 against rev-vdW-DF2": {"on_each_member's_sign": {"agree": 3, "disagree": 0}, "on_each_pair's_order": {"agree": 3, "disagree": 0}, "mean_difference": -0.233, "mean_absolute_difference_as_percent_of_the_mean_size": 13.8, "mean_absolute_difference_in_changes_between_members_as_percent_of_their_mean_size": 19.2}, "optB88-vdW against rev-vdW-DF2": {"on_each_member's_sign": {"agree": 3, "disagree": 0}, "on_each_pair's_order": {"agree": 3, "disagree": 0}, "mean_difference": -0.323, "mean_absolute_difference_as_percent_of_the_mean_size": 19.1, "mean_absolute_difference_in_changes_between_members_as_percent_of_their_mean_size": 12.8}, "BEEF-vdW against rev-vdW-DF2": {"on_each_member's_sign": {"agree": 3, "disagree": 0}, "on_each_pair's_order": {"agree": 3, "disagree": 0}, "mean_difference": 0.483, "mean_absolute_difference_as_percent_of_the_mean_size": 28.5, "mean_absolute_difference_in_changes_between_members_as_percent_of_their_mean_size": 17.9}}}, {"quantity": "the change of work function, in eV", "methods_and_checks": ["Plane-wave PAW DFT in VASP 6.6.1, at 0 K with no vibrations. rev-vdW-DF2 relaxed the structures, and r²SCAN+rVV10, optB88-vdW and BEEF-vdW are single points on those. This slab is thin: in single points with six more planes, two layers bound about 0.05 eV (2 to 5%) more weakly, and their changes of work function were up to 0.1 eV more negative, which is a third of the smaller. These calculations missed our marks against measured monolayers, as their changes of work function are off by 69 to 87%, mostly too negative, and their energies are unchecked. A second, harder search of 55 random layers found a packing over 0.1 eV lower for 3 of them, by up to 0.3 eV (16%). It moved their changes of work function, which depend strongly on the packing, by about 0.14 eV (12%) on average, and by up to 1.6 eV."], "members": [{"member": "R–COOH → RCOO* + ½ H₂", "rev-vdW-DF2": -0.12, "r²SCAN+rVV10": -0.05, "optB88-vdW": -0.08, "BEEF-vdW": 0.1}, {"member": "R–NH₂ → RNH₂*", "rev-vdW-DF2": -2.69, "r²SCAN+rVV10": -2.74, "optB88-vdW": -2.64, "BEEF-vdW": -2.64}, {"member": "R–SH → RS* + ½ H₂", "rev-vdW-DF2": -0.71, "r²SCAN+rVV10": -0.63, "optB88-vdW": -0.68, "BEEF-vdW": -0.52}], "agreement": {"margin": 0.3, "all methods": {"on_each_member's_sign": {"agree": 2, "disagree": 0, "too_close_to_tell": 1}, "on_each_pair's_order": {"agree": 3, "disagree": 0}}, "r²SCAN+rVV10 against rev-vdW-DF2": {"on_each_member's_sign": {"agree": 2, "disagree": 0, "too_close_to_tell": 1}, "on_each_pair's_order": {"agree": 3, "disagree": 0}, "mean_difference": 0.0333, "mean_absolute_difference_as_percent_of_the_mean_size": 5.7, "mean_absolute_difference_in_changes_between_members_as_percent_of_their_mean_size": 5.1}, "optB88-vdW against rev-vdW-DF2": {"on_each_member's_sign": {"agree": 2, "disagree": 0, "too_close_to_tell": 1}, "on_each_pair's_order": {"agree": 3, "disagree": 0}, "mean_difference": 0.04, "mean_absolute_difference_as_percent_of_the_mean_size": 3.4, "mean_absolute_difference_in_changes_between_members_as_percent_of_their_mean_size": 0.8}, "BEEF-vdW against rev-vdW-DF2": {"on_each_member's_sign": {"agree": 2, "disagree": 0, "too_close_to_tell": 1}, "on_each_pair's_order": {"agree": 3, "disagree": 0}, "mean_difference": 0.153, "mean_absolute_difference_as_percent_of_the_mean_size": 13.1, "mean_absolute_difference_in_changes_between_members_as_percent_of_their_mean_size": 6.6}}}]}